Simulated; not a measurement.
{"film": "amorphous Ga–Zn oxide (Ga:Zn = 1:2)", "defect": "an oxygen vacancy", "series": "Oxygen vacancies in amorphous Ga–Zn oxide (Ga:Zn = 1:2), from site to site", "method": "Plane-wave PAW DFT in our DFT code, at the one k-point (¼, ¼, ¼) and at the film's own fixed lattice. r²SCAN found the structures, with the middle of a smooth cutoff at 330 eV in the searches and then at 540 eV. HSE06, DD-PBE0 and HISS are single points at those structures, at 510 eV. DD-PBE0 has 1/ε∞ = 0.302 of exact exchange, by the film's calculated ε∞, and HISS is a double range-separated hybrid. An even number of electrons was relaxed without spin, and then tested for a lower magnetic state in r²SCAN, but in the hybrids only at saddles with a narrow gap. \"HSE06, relaxed\" is no single point, but has each structure converged again in HSE06. At each charge DFT relaxed starting structures about the site, and for a full shell that stayed there a learned potential proposed more. The lowest form at the site was taken, which needn't be the lowest in the cell. Where hops were searched, it then settled, step by step, into any lower minimum that it reaches with its electrons kept, either over less than 0.2 eV or, if that minimum is no hop away, by a way no higher than its lowest hop. Values are for the settled form unless they say otherwise. A vacancy lies at that O site of the perfect film which is left over when all O are matched to those by the least movement, so it can move while trapped electrons stay on some of the same metals. An ionised one often settles at another site, and its main level then includes that move. Annealing, which wasn't done, would let an ionised one find lower sites and the glass close up further about it, and so raise its levels. A hop moves an O or H by over 1.5 Å to another site, or changes what an H is bonded to. It keeps any trapped electrons at every minimum and saddle on its way, and in r²SCAN has a barrier back of at least 0.15 eV. Its barrier is r²SCAN's highest saddle over the start, with no zero-point energy or correction for images. Where it has several, those within 0.1 eV of that one were tested too, and some lower ones, as where its prefactor is large. Its rate adds the waiting time over any of them that lengthens the wait by a quarter or more in some method. An untested one may still be the slowest. A rate is along that one way, and counts no time in any minimum but the start. A hop's end may fall further. A single hop may be undone, so these aren't the activation energies of diffusion. Climbing-image nudged elastic bands (NEBs) ran towards the likeliest neighbouring minima. A saddle was sought at each hump, and any that converged was relaxed down both sides, until saddles, or NEBs with no hump, joined the two ends, or a few rounds had run. The lowest hops found are given, with each sort of end in turn. Rates are from harmonic transition-state theory with quantum modes and no thermal expansion, times Skodje and Truhlar's tunnelling factor for a parabolic barrier. A prefactor is one saddle's rate divided by exp(−barrier/kT), so it includes the zero-point energy, which the barrier leaves out. Every method's rate has r²SCAN's prefactor, in which any other mode within 15 cm⁻¹ of zero counts as 15. The modes are the whole cell's, at the lower cutoff. Structures and charges are r²SCAN's. In, Ga and Zn count as bonded to O within 2.65, 2.35 and 2.5 Å, and to H within 2.45, 2.2 and 2.25. A bond to O is broken or made if it passes that by 0.15 Å on both sides. Coordinates are in Å from the O, the vacant site, the H or the middle of two H.", "film's_making": "The film is modelled by 7 cubic, periodic and stoichiometric cells of 156 atoms, with no surface and no hydrogen of their own. A learned potential cooled each from a melt, at 30 K/ps from 1,900 to 700 K, at no pressure. Most compositions were cooled more slowly, but those like this one then tend to crystallise. 1 more of this film's cells was dropped for beginning to crystallise. r²SCAN relaxed the cells to zero pressure, though a cube keeps a shear stress of about 1 GPa, and aged them: it put a vacancy (neutral, and +2) or a proton at each O, or a hydride beside each metal atom, relaxed, undid that and relaxed again, and kept any form that was over 0.04 eV lower with no O–O or metal–metal bond. A wider search can still find lower ones. A sputtered or ALD film isn't made so, and its structure may differ.", "known_errors": "At 34 sites r²SCAN's search was repeated with twice the effort and another seed. Of their 50 lowest barriers, 37 stayed within 0.05 eV. The rest moved by a median of 24%, and three several-fold, mostly as the defect began in another form. At the full cutoff and with opposite finite differences, 12 hops' r²SCAN prefactors moved by 0.08 of a decade (root mean square; 20%), but the harmonic approximation itself wasn't tested. Converged again in cells eight times as large, in r²SCAN at the lower cutoff, 61 barriers moved by 0.10 eV (root mean square; 12% of their mean), and most where the defect rearranges the film widely. Nine more had saddles whose filled level lay over r²SCAN's conduction edge or within 0.3 eV of it, and at least four of those ionised. Even with their electrons kept at the defect, the nine fell by 25% on average (17% in HSE06 at those structures), and two by over 75%. At the same structures, 31 r²SCAN barriers differed in VASP by 0.05 eV (root mean square; 6%). Against the RPA at the same structures, 36 barriers of defects with H were on average 12% lower in r²SCAN, and 7 to 8% in HSE06 and DD-PBE0, while HISS's scattered by 12%. For 24 of bare vacancies, the root mean square difference was 5% in HSE06 and DD-PBE0, 10% in r²SCAN and 14% in HISS. ", "lab_check": "We found no measured barrier or rate that is known to be this defect's, so these values are unchecked. Models of films' anneals and transistors' drift that were built on like calculations have missed their tests against measurements.", "cell": {"atoms": "Ga24 Zn48 O84", "side_Å": 12.45, "film's_density_g/cm³": 5.14}, "site": "cell 2, site 134 (Zn4), an O that was chosen at random, apart from its cell's others", "charges": [{"charge": "+2", "start": {"vacant_O_site_in_the_perfect_film": {"its_metals_(and_how_many_O_each_has)": "Zn at 1.95 Å (4 O), Zn at 1.97 Å (4 O), Zn at 2.00 Å (4 O), Zn at 2.02 Å (4 O)", "Bader_charge_e": -1.27, "electron's_potential_energy_over_the_mean_at_O_eV": 0.11}}, "search": "13 relaxations at neighbouring places, 44 NEBs and 43 saddles, after pooling with another search in this cell", "hops": [{"hop": "the vacancy moves", "saddles_on_the_way": 2, "film's_change": {"furthest_move": "O by 1.69 Å", "move_over_0.5_Å": "11 O, 7 Zn and 2 Ga", "bonds_broken": "3 Ga–O and 9 Zn–O", "bonds_made": "1 Ga–O and 7 Zn–O"}, "saddle": {"its_unstable_mode_moves_most": "Zn", "moving_O's_metals": "Zn at 1.88 Å (4 O), Zn at 1.90 Å (4 O), Zn at 1.92 Å (4 O)", "atoms_within_3.5_Å_of_the_moving_O_xyz": "O 0.00 0.00 0.00; Zn 1.49 0.38 1.09; Zn 0.56 -0.70 -1.68; Zn -1.47 -1.02 0.68; O -1.76 -2.29 -0.86; O 1.49 -2.37 -1.12; O 1.24 2.33 1.70; O 3.11 0.48 0.04; O -3.07 0.05 1.03; O -1.18 -1.86 2.53; O -1.44 2.90 1.00; Zn 2.06 -2.64 0.66; Zn 1.43 3.11 -0.15; O -0.37 -0.55 -3.38", "imaginary_wavenumber_cm⁻¹": 40}, "end": {"metals_about_the_emptied_site": "GaZn2"}, "end_over_the_start_eV": {"r²SCAN": -0.2, "HSE06": -0.21, "DD-PBE0": -0.23, "HISS": -0.37}, "barrier_eV": {"r²SCAN": 0.36, "HSE06": 0.36, "DD-PBE0": 0.36, "HISS": 0.31, "HSE06, relaxed": 0.34}, "barrier's_range_across_methods": {"eV": 0.06, "percent_of_their_mean": 17}, "zero-point_change_eV": 0.0, "other_saddles_that_slow_it": [{"over_r²SCAN's_highest_eV": {"r²SCAN": -0.19, "HSE06": -0.2, "DD-PBE0": -0.21, "HISS": -0.2}, "imaginary_wavenumber_cm⁻¹": 51, "zero-point_change_eV": 0.0, "prefactor_THz": {"100 °C": 13.0, "250 °C": 14.0, "400 °C": 14.0}}], "rates": {"100 °C": {"prefactor_THz": 170.0, "log10_of_the_rate_per_second": {"r²SCAN": 9.3, "HSE06": 9.4, "DD-PBE0": 9.4, "HISS": 10.1, "HSE06, relaxed": 9.5}, "range_in_decades": 0.8}, "250 °C": {"prefactor_THz": 190.0, "log10_of_the_rate_per_second": {"r²SCAN": 10.7, "HSE06": 10.8, "DD-PBE0": 10.8, "HISS": 11.3, "HSE06, relaxed": 10.9}, "range_in_decades": 0.6}, "400 °C": {"prefactor_THz": 200.0, "log10_of_the_rate_per_second": {"r²SCAN": 11.4, "HSE06": 11.5, "DD-PBE0": 11.5, "HISS": 11.8, "HSE06, relaxed": 11.6}, "range_in_decades": 0.5}}, "notes": ["At the end, relaxing in HSE06 led to another structure, with a move of 1.5 Å, so that has no value.", "Its rates count the other saddle given too, while the barrier and the prefactor beside them are those of r²SCAN's highest alone. A height over it is from single points at both saddles, as the search left them, with spin tested only at a narrow gap. Relaxed HSE06 takes HSE06's."]}, {"hop": "the vacancy moves", "saddles_on_the_way": 6, "at_the_highest": "a rearrangement on the way", "film's_change": {"furthest_move": "O by 2.06 Å", "move_over_0.5_Å": "12 O, 7 Zn and 1 Ga", "bonds_broken": "2 Ga–O and 10 Zn–O", "bonds_made": "1 Ga–O and 8 Zn–O"}, "saddle": {"its_unstable_mode_moves_most": "O", "moving_O's_metals": "Ga at 1.89 Å (4 O), Zn at 1.94 Å (4 O), Zn at 2.04 Å (4 O)", "atoms_within_3.5_Å_of_the_moving_O_xyz": "O 0.00 0.00 0.00; Ga 0.83 0.73 -1.53; Zn -0.79 0.06 1.77; Zn -1.33 -0.88 -1.27; Zn 2.09 -1.11 0.96; O 0.47 -0.75 -2.58; Zn -0.91 2.77 0.23; O -0.90 -2.69 -0.81; O 2.61 0.82 -1.09; O -1.22 1.91 1.96; O -0.01 2.31 -1.92; Zn -0.76 -2.73 1.15; Zn 0.89 -2.41 -1.68; O 1.01 -2.46 1.70; O -2.06 -1.43 1.93; O 2.63 -2.08 -0.77", "imaginary_wavenumber_cm⁻¹": 93}, "end": {"metals_about_the_emptied_site": "GaZn2"}, "end_over_the_start_eV": {"r²SCAN": 0.12, "HSE06": 0.07, "DD-PBE0": 0.02, "HISS": -0.16, "HSE06, relaxed": 0.04}, "barrier_eV": {"r²SCAN": 0.82, "HSE06": 0.8, "DD-PBE0": 0.76, "HISS": 0.65}, "barrier's_range_across_methods": {"eV": 0.18, "percent_of_their_mean": 24}, "zero-point_change_eV": 0.04, "other_saddles_that_slow_it": [{"over_r²SCAN's_highest_eV": {"r²SCAN": 0.0, "HSE06": 0.02, "DD-PBE0": 0.02, "HISS": 0.0}, "imaginary_wavenumber_cm⁻¹": 90, "zero-point_change_eV": 0.04, "prefactor_THz": {"100 °C": 18.0, "250 °C": 26.0, "400 °C": 31.0}}, {"over_r²SCAN's_highest_eV": {"r²SCAN": 0.0, "HSE06": 0.01, "DD-PBE0": -0.02, "HISS": -0.12}, "imaginary_wavenumber_cm⁻¹": 69, "zero-point_change_eV": 0.08, "prefactor_THz": {"100 °C": 2.1, "250 °C": 3.6, "400 °C": 4.6}}], "rates": {"100 °C": {"prefactor_THz": 11.0, "log10_of_the_rate_per_second": {"r²SCAN": 1.1, "HSE06": 1.3, "DD-PBE0": 2.0, "HISS": 4.1}, "range_in_decades": 3.0}, "250 °C": {"prefactor_THz": 14.0, "log10_of_the_rate_per_second": {"r²SCAN": 4.5, "HSE06": 4.6, "DD-PBE0": 5.2, "HISS": 6.7}, "range_in_decades": 2.2}, "400 °C": {"prefactor_THz": 16.0, "log10_of_the_rate_per_second": {"r²SCAN": 6.4, "HSE06": 6.4, "DD-PBE0": 6.9, "HISS": 8.1}, "range_in_decades": 1.7}}, "notes": ["At the saddle, a run in relaxed HSE06 failed.", "Its rates count the other saddles given too, while the barrier and the prefactor beside them are those of r²SCAN's highest alone. A height over it is from single points at both saddles, as the search left them, with spin tested only at a narrow gap."]}, {"hop": "the vacancy moves", "saddles_on_the_way": 4, "at_the_highest": "a rearrangement on the way", "film's_change": {"furthest_move": "O by 2.24 Å", "move_over_0.5_Å": "7 O, 4 Zn and 1 Ga", "bonds_broken": "4 Ga–O and 5 Zn–O", "bonds_made": "2 Ga–O and 5 Zn–O"}, "saddle": {"its_unstable_mode_moves_most": "O", "moving_O's_metals": "Zn at 1.93 Å (4 O), Zn at 1.94 Å (4 O), Zn at 1.96 Å (4 O)", "atoms_within_3.5_Å_of_the_moving_O_xyz": "O 0.00 0.00 0.00; Zn 1.37 1.30 -0.38; Zn -1.06 0.92 -1.35; Zn 1.25 -1.19 0.93; O -0.16 2.66 -0.66; O 1.64 0.31 2.24; Ga -0.02 0.69 2.71; O 0.33 -2.70 1.77; O 2.96 -1.37 0.03; O -2.95 1.07 -1.16; O 2.39 0.85 -2.18; Zn 0.70 -2.67 -1.94", "imaginary_wavenumber_cm⁻¹": 110}, "end": {"metals_about_the_emptied_site": "Ga2Zn"}, "end_over_the_start_eV": {"r²SCAN": 0.18, "HSE06": 0.21, "DD-PBE0": 0.23, "HISS": 0.19, "HSE06, relaxed": 0.21}, "barrier_eV": {"r²SCAN": 0.83, "HSE06": 0.88, "DD-PBE0": 0.9, "HISS": 0.85, "HSE06, relaxed": 0.88}, "barrier's_range_across_methods": {"eV": 0.07, "percent_of_their_mean": 8}, "zero-point_change_eV": 0.0, "other_saddles_that_slow_it": [{"over_r²SCAN's_highest_eV": {"r²SCAN": -0.04, "HSE06": -0.05, "DD-PBE0": -0.05, "HISS": -0.03}, "imaginary_wavenumber_cm⁻¹": 120, "zero-point_change_eV": 0.0, "prefactor_THz": {"100 °C": 11.0, "250 °C": 11.0, "400 °C": 12.0}}], "rates": {"100 °C": {"prefactor_THz": 11.0, "log10_of_the_rate_per_second": {"r²SCAN": 1.7, "HSE06": 1.0, "DD-PBE0": 0.8, "HISS": 1.4, "HSE06, relaxed": 1.0}, "range_in_decades": 0.9}, "250 °C": {"prefactor_THz": 12.0, "log10_of_the_rate_per_second": {"r²SCAN": 4.9, "HSE06": 4.4, "DD-PBE0": 4.3, "HISS": 4.7, "HSE06, relaxed": 4.5}, "range_in_decades": 0.6}, "400 °C": {"prefactor_THz": 13.0, "log10_of_the_rate_per_second": {"r²SCAN": 6.7, "HSE06": 6.3, "DD-PBE0": 6.2, "HISS": 6.5, "HSE06, relaxed": 6.3}, "range_in_decades": 0.5}}, "notes": ["Its rates count the other saddle given too, while the barrier and the prefactor beside them are those of r²SCAN's highest alone. A height over it is from single points at both saddles, as the search left them, with spin tested only at a narrow gap. Relaxed HSE06 takes HSE06's."]}, {"hop": "the vacancy moves", "saddles_on_the_way": 2, "at_the_highest": "a rearrangement on the way", "film's_change": {"furthest_move": "O by 2.30 Å", "move_over_0.5_Å": "3 O and 5 Zn", "bonds_broken": "2 Ga–O and 8 Zn–O", "bonds_made": "1 Ga–O and 3 Zn–O"}, "saddle": {"its_unstable_mode_moves_most": "O", "moving_O's_metals": "Zn at 1.91 Å (3 O), Zn at 1.94 Å (4 O), Zn at 1.98 Å (4 O)", "atoms_within_3.5_Å_of_the_moving_O_xyz": "O 0.00 0.00 0.00; Zn 1.42 0.23 1.26; Zn 0.66 -1.31 -1.26; Zn -0.94 1.54 -0.81; Zn -1.50 -1.83 1.34; O -1.22 2.07 1.72; Zn 1.51 2.61 -0.19; O 3.08 -0.30 0.52; O -0.29 -1.34 -2.94; O 1.41 -2.93 -0.48; O 1.43 1.41 2.71; O -0.35 1.97 -2.75; O -1.68 -2.99 -0.20; O -2.98 -0.67 1.69", "imaginary_wavenumber_cm⁻¹": 78}, "end": {"metals_about_the_emptied_site": "Zn4"}, "end_over_the_start_eV": {"r²SCAN": 0.56, "HSE06": 0.55, "DD-PBE0": 0.53, "HISS": 0.37, "HSE06, relaxed": 0.54}, "barrier_eV": {"r²SCAN": 0.88, "HSE06": 0.92, "DD-PBE0": 0.95, "HISS": 0.86, "HSE06, relaxed": 0.91}, "barrier's_range_across_methods": {"eV": 0.09, "percent_of_their_mean": 10}, "zero-point_change_eV": 0.01, "rates": {"100 °C": {"prefactor_THz": 290.0, "log10_of_the_rate_per_second": {"r²SCAN": 2.6, "HSE06": 2.0, "DD-PBE0": 1.6, "HISS": 2.8, "HSE06, relaxed": 2.1}, "range_in_decades": 1.2}, "250 °C": {"prefactor_THz": 380.0, "log10_of_the_rate_per_second": {"r²SCAN": 6.1, "HSE06": 5.7, "DD-PBE0": 5.4, "HISS": 6.3, "HSE06, relaxed": 5.8}, "range_in_decades": 0.9}, "400 °C": {"prefactor_THz": 430.0, "log10_of_the_rate_per_second": {"r²SCAN": 8.0, "HSE06": 7.7, "DD-PBE0": 7.5, "HISS": 8.2, "HSE06, relaxed": 7.8}, "range_in_decades": 0.7}}}]}, {"charge": "0", "start": {"vacant_O_site_in_the_perfect_film": {"its_metals_(and_how_many_O_each_has)": "Zn at 1.95 Å (4 O), Zn at 1.97 Å (4 O), Zn at 2.00 Å (4 O), Zn at 2.02 Å (4 O)", "Bader_charge_e": -1.27, "electron's_potential_energy_over_the_mean_at_O_eV": 0.11}, "trapped_electrons": {"of_the_highest_filled_level": "Zn with 3 O has 16% (and gains 0.37 e), Zn with 3 O has 16% (and gains 0.44 e), Zn with 3 O has 14% (and gains 0.39 e)", "closest_of_those_metals": "Zn–Zn at 2.49 Å, against 2.88 in the perfect film"}}, "search": "14 relaxations at neighbouring places, 19 NEBs and 19 saddles", "ionising": "It can give electrons to the conduction band. In r²SCAN the lowest such way found has its top 0.80 eV over the start. That is only an upper bound, and has no rate, since the band lies well over its true edge at this k-point. That way is lower than any hop that was found at this charge, so in r²SCAN it would probably ionise first.", "hops": [{"hop": "the vacancy moves", "saddles_on_the_way": 1, "film's_change": {"furthest_move": "O by 3.06 Å", "move_over_0.5_Å": "1 O and 3 Zn", "bonds_broken": "5 Zn–O", "bonds_made": "4 Zn–O"}, "saddle": {"its_unstable_mode_moves_most": "O", "moving_O's_metals": "Zn at 1.89 Å (4 O), Zn at 1.91 Å (3 O), Zn at 1.94 Å (4 O), Zn at 2.39 Å (4 O)", "atoms_within_3.5_Å_of_the_moving_O_xyz": "O 0.00 0.00 0.00; Zn 0.61 -0.35 -1.76; Zn 1.20 0.81 1.26; Zn -1.63 -0.83 0.64; Zn 1.53 -1.69 0.73; O -1.82 -1.75 -1.18; O 1.58 -2.12 -1.25; O 2.87 1.18 0.20; Zn -0.36 -3.08 -0.82; O -3.04 0.50 1.02; O -0.28 -0.11 -3.46", "imaginary_wavenumber_cm⁻¹": 95}, "end": {"trapped_electrons": {"of_the_highest_filled_level": "Zn with 3 O has 14% (and gains 0.50 e), Zn with 3 O has 12% (and gains 0.39 e), Zn with 3 O has 10% (and gains 0.25 e)", "closest_of_those_metals": "Zn–Zn at 2.46 Å, against 2.93 in the perfect film"}, "metals_about_the_emptied_site": "Zn4"}, "end_over_the_start_eV": {"r²SCAN": 0.13, "HSE06": 0.11, "DD-PBE0": 0.1, "HISS": 0.05, "HSE06, relaxed": 0.11}, "barrier_eV": {"r²SCAN": 1.51, "HSE06": 1.63, "DD-PBE0": 1.69, "HISS": 1.84, "HSE06, relaxed": 1.64}, "barrier's_range_across_methods": {"eV": 0.33, "percent_of_their_mean": 20}, "zero-point_change_eV": -0.03, "rates": {"100 °C": {"prefactor_THz": 60.0, "log10_of_the_rate_per_second": {"HSE06": -8.3, "DD-PBE0": -9.1, "HISS": -11.1, "HSE06, relaxed": -8.4}, "range_in_decades": 2.8}, "250 °C": {"prefactor_THz": 57.0, "log10_of_the_rate_per_second": {"HSE06": -2.0, "DD-PBE0": -2.6, "HISS": -4.0, "HSE06, relaxed": -2.0}, "range_in_decades": 2.0}, "400 °C": {"prefactor_THz": 56.0, "log10_of_the_rate_per_second": {"HSE06": 1.5, "DD-PBE0": 1.1, "HISS": 0.0, "HSE06, relaxed": 1.5}, "range_in_decades": 1.5}}, "notes": ["At the saddle, in r²SCAN, the highest filled level lies over the conduction edge or within 0.3 eV of it, so in a larger cell the band may take its electrons."]}]}], "note_on_the_runs": "A run of rough relaxations has up to four, with the time of all and the steps of the longest.", "run_times": ["rough r²SCAN relaxations of a search, in our DFT code, 8 runs (155 atoms): 130 to 925 s each on 4 vCPUs (AMD EPYC, Intel Xeon).", "rough r²SCAN bands, with their saddles and descents, in our DFT code, 63 runs (155 atoms): 124 to 4,236 s each on 4 vCPUs (AMD EPYC, Intel Xeon).", "a rough r²SCAN saddle and its descents, in our DFT code (155 atoms): 418 s on 4 vCPUs (Intel Xeon).", "r²SCAN saddle search and single point, in our DFT code, 6 runs (155 atoms): 164 to 460 s each on 8 vCPUs (AMD EPYC, AMD EPYC 9755, Intel Xeon).", "single points in HSE06, DD-PBE0, HISS, with the search for lower states, in our DFT code, 10 runs (155 atoms): 34 to 94 s each on one H100.", "HSE06 saddle search and single point, in our DFT code, 4 runs (155 atoms): 26 to 83 s each on one H100.", "r²SCAN relaxation and single point, in our DFT code, 5 runs (155 atoms): 172 to 679 s each on 8 vCPUs (AMD EPYC, Intel Xeon).", "HSE06 relaxation and single point, in our DFT code, 5 runs (155 atoms): 20 to 24 s each on one H100.", "the whole cell's rough r²SCAN force constants, by finite differences, in our DFT code, 12 runs (155 atoms): 134 to 181 s each on one H100.", "single points in r²SCAN, HSE06, DD-PBE0, HISS, with the search for lower states, in our DFT code, 8 runs (155 atoms): 36 to 47 s each on one H100."]}